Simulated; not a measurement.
{"material": "A monolayer of PbGeS₂ (Ge and S above, Pb and S below), of SnS's type, with 180° walls", "series": ["180° walls in monolayers of SnS's type, with X and S above, Pb and S below: the element X changes", "180° walls in monolayers of SnS's type, with Ge and S above, X and S below: the element X changes", "180° walls in monolayers of SnS's type, with Ge and X above, Pb and X below: the element X changes"], "method": "Plane-wave PAW DFT in VASP, with static nuclei and no spin or spin–orbit coupling, for a free-standing layer. The layer's type of structure is assumed, and it may never have been made in that form. Stripes of the two polarities, with two uncharged walls along the first lattice vector, are relaxed in r²SCAN+rVV10, PBEsol and LDA, each on its own uniform layer's lattice, at 600 eV and 8×1 k-points in the wider cell. The starts aren't shaken, so a wall may be at a minimum or at the top of its barrier to motion, and no reconstruction was searched for. The FFT grids are set by hand, so that compared runs share them, and VASP warns wherever one is under its accurate size.", "definitions": "The layer has two puckered planes, in a rectangular cell of 4 atoms. Its polar shift is the metals' along x (armchair), against the chalcogens that they face across the layer. A wall's energy is half the stripes' over the uniform layer's in the same cell, per length, and is negative if stripes are preferred. It's a lone wall's only where the stripes reach nearly the whole uniform shift. Its width is twice the uniform shift over the steepest gradient between rows, and so can't be much under their spacing. This layer's rows alternate even with no walls, so for the width and the share each row's shift is scaled by its own uniform one. The share is then a mean over neighbouring rows.", "known_errors": ["These walls weren't checked against measurements. Their energy follows the depth of the polar well, which differs widely between the methods."], "walls that start on a row with an upper metal, in a period of 6 cells": {"energy_of_a_wall_meV_per_A": {"r²SCAN+rVV10": 86.19, "PBEsol": 45.76, "LDA": 42.97}, "share_of_the_uniform_shift_that_the_stripes_reach": {"r²SCAN+rVV10": 0.95, "PBEsol": 0.92, "LDA": 0.9}, "r²SCAN+rVV10": {"distance_between_walls_A": 11.7, "polar_shift_of_each_row_A": [0.0, 0.219, 0.455, 0.343, 0.455, 0.219, 0.0, -0.219, -0.455, -0.343, -0.455, -0.219], "polar_shifts_of_the_first_two_rows_with_no_walls_A": [0.406, 0.44]}}, "walls that start on a row with an upper metal, in a period of 10 cells": {"energy_of_a_wall_meV_per_A": {"r²SCAN+rVV10": 86.39, "PBEsol": 46.58, "LDA": 43.82}, "width_A": {"r²SCAN+rVV10": 6.3, "PBEsol": 5.9, "LDA": 5.9}, "share_of_the_uniform_shift_that_the_stripes_reach": {"r²SCAN+rVV10": 0.99, "PBEsol": 0.97, "LDA": 0.97}, "r²SCAN+rVV10": {"distance_between_walls_A": 19.4, "polar_shift_of_each_row_A": [0.0, 0.234, 0.463, 0.399, 0.402, 0.432, 0.402, 0.399, 0.463, 0.234, 0.0, -0.234, -0.463, -0.399, -0.402, -0.432, -0.402, -0.399, -0.463, -0.234], "polar_shifts_of_the_first_two_rows_with_no_walls_A": [0.404, 0.441]}}, "walls that start between two rows, in a period of 6 cells": {"it_ends": {"r²SCAN+rVV10": "on a row with a lower metal", "PBEsol": "on a row with a lower metal", "LDA": "on a row with a lower metal"}, "energy_of_a_wall_meV_per_A": {"r²SCAN+rVV10": 70.61, "PBEsol": 41.36, "LDA": 40.01}, "share_of_the_uniform_shift_that_the_stripes_reach": {"r²SCAN+rVV10": 0.89, "PBEsol": 0.86, "LDA": 0.86}, "r²SCAN+rVV10": {"distance_between_walls_A": 11.7, "polar_shift_of_each_row_A": [-0.416, 0.002, 0.416, 0.338, 0.399, 0.339, 0.416, -0.002, -0.416, -0.338, -0.399, -0.339], "polar_shifts_of_the_first_two_rows_with_no_walls_A": [0.406, 0.44]}}, "walls that start between two rows, in a period of 10 cells": {"it_ends": {"r²SCAN+rVV10": "on a row with a lower metal", "PBEsol": "on a row with a lower metal", "LDA": "on a row with a lower metal"}, "energy_of_a_wall_meV_per_A": {"r²SCAN+rVV10": 70.47, "PBEsol": 42.06, "LDA": 40.78}, "width_A": {"r²SCAN+rVV10": 3.7, "PBEsol": 3.8, "LDA": 4.0}, "share_of_the_uniform_shift_that_the_stripes_reach": {"r²SCAN+rVV10": 0.98, "PBEsol": 0.96, "LDA": 0.96}, "r²SCAN+rVV10": {"distance_between_walls_A": 19.4, "polar_shift_of_each_row_A": [-0.427, 0.006, 0.426, 0.364, 0.401, 0.426, 0.404, 0.426, 0.402, 0.363, 0.427, -0.006, -0.426, -0.364, -0.401, -0.426, -0.404, -0.426, -0.402, -0.363], "polar_shifts_of_the_first_two_rows_with_no_walls_A": [0.404, 0.441]}}, "walls that start on a row with a lower metal, in a period of 6 cells": {"energy_of_a_wall_meV_per_A": {"r²SCAN+rVV10": 70.62, "PBEsol": 41.36, "LDA": 40.02}, "share_of_the_uniform_shift_that_the_stripes_reach": {"r²SCAN+rVV10": 0.89, "PBEsol": 0.87, "LDA": 0.86}, "r²SCAN+rVV10": {"distance_between_walls_A": 11.7, "polar_shift_of_each_row_A": [-0.418, 0.0, 0.418, 0.34, 0.396, 0.34, 0.418, 0.0, -0.418, -0.34, -0.396, -0.34], "polar_shifts_of_the_first_two_rows_with_no_walls_A": [0.406, 0.44]}}, "walls that start on a row with a lower metal, in a period of 10 cells": {"energy_of_a_wall_meV_per_A": {"r²SCAN+rVV10": 70.46, "PBEsol": 42.03, "LDA": 40.76}, "width_A": {"r²SCAN+rVV10": 3.7, "PBEsol": 4.0, "LDA": 4.2}, "share_of_the_uniform_shift_that_the_stripes_reach": {"r²SCAN+rVV10": 0.98, "PBEsol": 0.97, "LDA": 0.96}, "r²SCAN+rVV10": {"distance_between_walls_A": 19.4, "polar_shift_of_each_row_A": [-0.427, 0.0, 0.427, 0.365, 0.401, 0.427, 0.404, 0.427, 0.401, 0.365, 0.427, 0.0, -0.427, -0.365, -0.401, -0.427, -0.404, -0.427, -0.401, -0.365], "polar_shifts_of_the_first_two_rows_with_no_walls_A": [0.404, 0.441]}}, "lower_wall_in_the_wider_stripes": {"r²SCAN+rVV10": "on a row with a lower metal", "PBEsol": "on a row with a lower metal", "LDA": "on a row with a lower metal"}, "methods_agree_on_its_energy's_sign": "yes", "r²SCAN+rVV10_structure_of_the_wider_stripes_with_walls_on_a_row_with_a_lower_metal": {"cell_A": [[4.3608, 0.0, 0.0], [0.0, 38.8796, 0.0], [0.0, 0.0, 17.0]], "fractional_positions": {"Ge": "0.9301 0.9995 0.5823; 0.1608 0.1005 0.5823; 0.1619 0.2010 0.5799; 0.1641 0.3000 0.5785; 0.1619 0.3990 0.5799; 0.1608 0.4995 0.5823; 0.9301 0.6005 0.5823; 0.9290 0.7010 0.5799; 0.9268 0.8000 0.5785; 0.9290 0.8990 0.5799", "Pb": "0.5455 0.0500 0.4238; 0.6078 0.1501 0.4202; 0.6257 0.2500 0.4162; 0.6257 0.3500 0.4162; 0.6078 0.4499 0.4202; 0.5455 0.5500 0.4238; 0.4831 0.6501 0.4202; 0.4652 0.7500 0.4162; 0.4652 0.8500 0.4162; 0.4831 0.9499 0.4202", "S": "0.5455 0.0500 0.5771; 0.0281 0.0000 0.4446; 0.5242 0.1512 0.5738; 0.0628 0.1000 0.4446; 0.5278 0.2505 0.5697; 0.0699 0.1999 0.4407; 0.5278 0.3495 0.5697; 0.0714 0.3000 0.4392; 0.5242 0.4488 0.5738; 0.0699 0.4001 0.4407; 0.5455 0.5500 0.5771; 0.0628 0.5000 0.4446; 0.5667 0.6512 0.5738; 0.0281 0.6000 0.4446; 0.5631 0.7505 0.5697; 0.0210 0.6999 0.4407; 0.5631 0.8495 0.5697; 0.0195 0.8000 0.4392; 0.5667 0.9488 0.5738; 0.0210 0.9001 0.4407"}}, "run_times": ["r²SCAN+rVV10 relaxation in VASP, 3 runs (4 atoms): 523 to 966 s each on 16 vCPUs (AMD EPYC, Intel Xeon).", "r²SCAN+rVV10 relaxation in VASP, 16 runs (24 to 40 atoms): 1,199 to 9,217 s each on 32 vCPUs (AMD EPYC, Intel Xeon).", "PBEsol relaxation in VASP, 2 runs (4 atoms): 206 to 632 s each on 8 vCPUs (AMD EPYC).", "PBEsol relaxation in VASP (4 atoms): 345 s on 16 vCPUs (AMD EPYC).", "PBEsol relaxation in VASP, 13 runs (24 to 40 atoms): 374 to 6,524 s each on 32 vCPUs (AMD EPYC, Intel Xeon).", "LDA relaxation in VASP, 2 runs (4 atoms): 202 to 415 s each on 8 vCPUs (AMD EPYC).", "LDA relaxation in VASP (4 atoms): 423 s on 16 vCPUs (AMD EPYC).", "LDA relaxation in VASP, 14 runs (24 to 40 atoms): 451 to 4,496 s each on 32 vCPUs (AMD EPYC, Intel Xeon)."]}